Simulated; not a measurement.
{"material": "Pa-3 CuS₂(100) on Pm-3m BaZrO₃(100)", "family": "metals on semiconductors and insulators", "design": {"substrate": "BaZrO3", "film": "CuS2", "fit": 1}, "method": "One abrupt interface between two stoichiometric slabs in vacuum, at 0 K, with the film strained to the substrate. Indices are on the axes of each space group's standard setting. Each crystal was relaxed beforehand in r²SCAN+rVV10 in VASP. The learned potential PET-MAD ranked its faces and endings, and with D3 chose the arrangement, and but for magnetic metals and some other magnets set the film's thinning and inner displacements and each slab's far face, which DFT holds as they are. r²SCAN+rVV10 in our DFT code (PAW, 480 eV, dipole correction) relaxed up to 6 Å on each side of the interface, and the same atoms of each slab alone, for up to three pairs of endings. The values are those of the pair with the highest work of separation less the cost of its two cuts, which is the potential's less what the bare slabs gain in DFT. Band edges are those of the unstrained bulk crystals in HSE06, plus any spin–orbit shift from r²SCAN in VASP, lined up by the atoms' potentials in each slab's middle, and followed to the interface along any field there.", "check_against_measurements": {"summary": "The barriers were compared with published measurements on 249 pairs, whatever face was measured and with a pair's two barriers related by its measured gap, and were 0.45 eV off for electrons and 0.53 for holes (root mean square), with the largest misses on wide gaps. Their differences between two substrates under one metal beat predicting none, though for electrons only narrowly without the gaps of over 5 eV, but those between two metals on one substrate didn't: they were 0.44 eV off against 0.38, though 70% of those measured at 0.2 eV or more had the right sign. The works were compared with those of 62 pairs, mostly from liquid drops on ceramics or glass and then raised by 28% (the median by which the solid metals' calculated surface energies exceed their liquids' measured surface tensions), and were 0.76 J/m² too high on average, most of all on nitrides, SiC and diamond, and their differences were worse than predicting none (1.04 against 0.54 J/m²). The dipole is unchecked. Where two metals' barriers were calculated to differ by 0.65 eV or more, the measured difference was typically a third of that, so a ranking of metals is the calculation's, and may not hold in real contacts. The 25 electron barriers that were calculated at 0.6 eV or less, with 1.5 eV or more for holes, were 0.5 eV too low on average. About a fifth of the library was added after this comparison: most of its magnets, ordered alloys and semimetals, every crystal of over 24 atoms, and those with Pr, Nd or a noble gas. Eleven electron barriers with those metals, seven of them Cr's, were then 0.77 eV off, or 0.43 without Cr on BN, which was 2.2 eV too low. Three more were stopped unfinished.", "properties": {"electron barrier": {"bar": "missed, with an error in a change of substrate of 0.63 eV, against a bar of 0.40 and 1.31 for predicting no change", "least_change_taken_as_resolved": "0.65 eV"}, "hole barrier": {"bar": "missed, with an error in a change of substrate of 0.80 eV, against a bar of 0.40 and 1.71 for predicting no change", "least_change_taken_as_resolved": "0.8 eV"}}, "failed": {"a barrier's change between two metals on one substrate": "an error of 0.44 eV, against a bar of 0.40 and 0.38 for predicting no change", "work of separation": "an error in a change of 1.04 J/m², against a bar of 0.45 and 0.54 for predicting no change"}}, "known_limit": "Against measurements of liquid metals on crystals with a gap, this method's works of separation did worse than predicting no change. They are those of ideal, clean faces, and can be many times the measured ones, above all on diamond, SiC and nitrides.", "warnings": ["Nothing tests how far the two crystals would react in time, or whether this interface could be grown. Other faces, endings or oxygen contents can give very different values."], "substrate": {"formula": "BaZrO3", "space_group": "Pm-3m", "lattice_lengths_A": [4.195, 4.195, 4.195], "face": "(100)", "cells_in_the_ending": 1, "outer_planes_before_relaxing": "ZrO₂, BaO at 2.1 Å", "on_the_relaxed_bare_face": "each element's outermost atom lies at a depth of 0.0 Å for O, 0.0 Å for Zr and 1.9 Å for Ba", "hse06_gap_eV": 4.68, "r2scan_rvv10_gap_without_spin_orbit_coupling_eV": 3.74, "spin_orbit_coupling_included": true, "bare_ionisation_energy_eV": 6.45, "bare_electron_affinity_eV": 1.77}, "film": {"formula": "CuS2", "space_group": "Pa-3", "lattice_lengths_A": [5.761, 5.761, 5.761], "face": "(100)", "cells_in_the_ending": 1, "outer_planes_before_relaxing": "S₂, Cu₂ at 0.6 Å, S₂ at 1.2 Å, S₂ at 2.9 Å", "on_the_relaxed_bare_face": "each element's outermost atom lies at a depth of 0.0 Å for S and 0.7 Å for Cu", "note": "The lattice lengths are the unstrained crystal's, and the bare levels the strained film's.", "bare_work_function_eV": 5.41}, "fit": "1 cell of CuS₂(100) on 2 of BaZrO₃(100), with [001] along [011], in 35.2 Å² and 74 atoms; the film is strained by +3.0% and +3.0% in the plane and −2.7% along its normal", "values": {"electron_barrier_eV": 3.56, "hole_barrier_eV": 1.12, "work_of_separation_J_per_m2": 0.69, "shortest_distance_across_A": 2.83, "interface_dipole_eV": 0.08}, "standard_errors": {}, "definitions": {"electron_barrier_eV": "The substrate's conduction edge less the Fermi level.", "hole_barrier_eV": "The Fermi level less the substrate's valence edge.", "work_of_separation_J_per_m2": "The energy to part the interface into two relaxed slabs, with the film still strained.", "shortest_distance_across_A": "The shortest distance between an atom of the substrate and one of the film.", "interface_dipole_eV": "How far joining raises the film's levels against the substrate's, from where a common vacuum level puts them."}, "search": ["the learned potential PET-MAD, with D3's dispersion, relaxed 32 placings of 2 pairs of endings, and has a work of separation of 0.90 J/m² for this one", "BaZrO₃ ends, before relaxing and in one cell of its face, in ZrO₂, BaO at 2.1 Å", "CuS₂ ends, before relaxing and in one cell of its face, in S₂, Cu₂ at 0.6 Å, S₂ at 1.2 Å, S₂ at 2.9 Å"], "other_endings": ["in the same DFT with BaZrO₃ ending in BaO, ZrO₂ at 2.1 Å, which ranks 0.23 J/m² behind: electron barrier 4.07 eV, hole barrier 0.61 eV, dipole +1.24 eV and work of separation 0.46 J/m², with a bare ionisation energy of 4.78 eV for BaZrO₃ and S–O nearest across (its joined cell's furthest atom, of S, moved 0.22 Å; less sure, for a field in a slab)"], "bonding": "shortest distance across 2.83 Å (S–Zr, the film's atom first); contacts within 1.17 times their covalent radii and 0.7 Å of both atoms' shortest: S–Zr 5.7 per nm² at 2.83 Å", "structure": {"cell_A": [[4.195, 4.195, 0.0], [-4.195, 4.195, 0.0], [0.0, 0.0, 44.8]], "symbols": "Ba O Zr O O Ba O Zr O O Ba O Zr O O Ba O Zr O O Ba O Zr O O Ba O Zr O O Ba O Zr O O Ba O Zr O O Ba O Zr O O Ba O Zr O O S S Cu Cu S S S S Cu Cu S S S S Cu Cu S S S S Cu Cu S S", "substrate_atoms": 50, "positions_from_the_learned_potential_A": [[-4.19, 4.2, 7.0], [2.09, 2.09, 6.85], [-2.1, 6.29, 8.89], [-0.0, 2.09, 8.91], [-2.1, 4.19, 8.91], [0.0, 8.39, 11.06], [-2.1, 6.29, 11.04], [2.1, 2.1, 13.13], [0.0, 2.1, 13.13], [-2.1, 4.19, 13.13], [0.0, 0.0, 15.23], [2.1, 2.1, 15.23], [2.1, 2.1, 17.32], [0.0, 2.1, 17.32], [-2.1, 4.19, 17.32], [0.0, 0.0, 19.42], [2.1, 2.1, 19.42], [-2.1, 6.29, 21.53], [0.0, 2.19, 21.49], [-2.19, 4.2, 21.45], [4.19, 4.19, 23.71], [-2.06, 6.27, 23.61], [2.09, 2.09, 25.65], [0.0, 2.08, 25.52], [-2.09, 4.2, 25.62], [0.01, 4.2, 7.0], [2.09, 6.29, 6.85], [-2.1, 2.1, 8.89], [-0.0, 6.29, 8.91], [2.1, 4.19, 8.91], [0.0, 4.19, 11.06], [2.1, 6.29, 11.04], [2.1, 6.29, 13.13], [0.0, 6.29, 13.13], [2.1, 4.19, 13.13], [0.0, 4.19, 15.23], [2.1, 6.29, 15.23], [2.1, 6.29, 17.32], [0.0, 6.29, 17.32], [2.1, 4.19, 17.32], [0.0, 4.19, 19.42], [2.1, 6.29, 19.42], [2.09, 6.29, 21.53], [0.0, 6.2, 21.45], [2.19, 4.2, 21.48], [-0.01, 4.19, 23.71], [-2.12, 2.13, 23.61], [2.08, 6.29, 25.65], [0.0, 6.3, 25.63], [2.08, 4.19, 25.52], [-3.56, 3.92, 37.95], [-0.27, 4.83, 37.95], [1.69, 6.11, 37.17], [-2.28, 5.89, 37.17], [3.07, 3.9, 36.91], [-0.3, 3.07, 36.91], [-2.47, 5.05, 35.04], [0.86, 5.92, 35.05], [-0.35, 3.81, 34.56], [3.8, 3.84, 34.56], [1.72, 2.56, 33.93], [-1.63, 1.73, 33.94], [-3.73, 3.83, 32.32], [-0.36, 4.66, 32.32], [1.72, 5.95, 31.67], [-2.45, 5.92, 31.67], [2.96, 3.84, 31.2], [-0.36, 2.97, 31.21], [-2.38, 5.12, 29.37], [0.93, 6.0, 29.37], [-0.24, 3.83, 29.07], [3.82, 3.96, 29.06], [1.82, 2.73, 28.36], [-1.46, 1.83, 28.35]], "relaxed_positions_A": [[-4.19, 4.2, 7.0], [2.09, 2.09, 6.85], [-2.1, 6.29, 8.89], [-0.0, 2.09, 8.91], [-2.1, 4.19, 8.91], [0.0, 8.39, 11.06], [-2.1, 6.29, 11.04], [2.1, 2.1, 13.13], [0.0, 2.1, 13.13], [-2.1, 4.19, 13.13], [0.0, 0.0, 15.23], [2.1, 2.1, 15.23], [2.1, 2.1, 17.32], [0.0, 2.1, 17.32], [-2.1, 4.19, 17.32], [0.0, 0.0, 19.42], [2.1, 2.1, 19.42], [-2.1, 6.29, 21.5], [-0.0, 2.12, 21.52], [-2.12, 4.19, 21.49], [4.19, 4.19, 23.68], [-2.07, 6.26, 23.62], [2.1, 2.08, 25.63], [-0.01, 2.07, 25.58], [-2.09, 4.19, 25.68], [0.01, 4.2, 7.0], [2.09, 6.29, 6.85], [-2.1, 2.1, 8.89], [-0.0, 6.29, 8.91], [2.1, 4.19, 8.91], [0.0, 4.19, 11.06], [2.1, 6.29, 11.04], [2.1, 6.29, 13.13], [0.0, 6.29, 13.13], [2.1, 4.19, 13.13], [0.0, 4.19, 15.23], [2.1, 6.29, 15.23], [2.1, 6.29, 17.32], [0.0, 6.29, 17.32], [2.1, 4.19, 17.32], [0.0, 4.19, 19.42], [2.1, 6.29, 19.42], [2.09, 6.29, 21.5], [-0.0, 6.27, 21.49], [2.11, 4.19, 21.52], [-0.0, 4.19, 23.68], [-2.13, 2.13, 23.62], [2.09, 6.29, 25.63], [-0.01, 6.3, 25.68], [2.07, 4.19, 25.58], [-3.54, 3.95, 37.95], [-0.25, 4.85, 37.95], [1.72, 6.14, 37.17], [-2.25, 5.91, 37.17], [3.09, 3.92, 36.91], [-0.27, 3.1, 36.91], [-2.44, 5.08, 35.04], [0.89, 5.94, 35.04], [-0.33, 3.83, 34.56], [3.83, 3.87, 34.56], [1.75, 2.59, 33.93], [-1.6, 1.75, 33.93], [-3.71, 3.86, 32.33], [-0.34, 4.68, 32.33], [1.75, 5.97, 31.7], [-2.42, 5.95, 31.69], [3.01, 3.87, 31.19], [-0.33, 3.01, 31.19], [-2.35, 5.18, 29.38], [0.98, 6.04, 29.38], [-0.24, 3.87, 29.0], [3.87, 3.96, 29.0], [1.85, 2.78, 28.36], [-1.42, 1.85, 28.36]], "largest_force_eV_per_A": 0.067}, "run_times": ["structure search with the learned potential PET-MAD and D3 (74 atoms): 148 s on 16 vCPUs (Intel Xeon).", "r²SCAN+rVV10 potentials and edges of a bulk crystal in our DFT code (5 atoms): 5 s on 16 vCPUs (AMD EPYC).", "HSE06 band edges of a bulk crystal in our DFT code (5 atoms): 5 s on 16 vCPUs (AMD EPYC).", "r²SCAN+rVV10 relaxation of a slab in our DFT code, 5 runs (24 to 74 atoms): 33 to 434 s each on 16 vCPUs (AMD EPYC, Intel Xeon).", "r²SCAN+rVV10 single point of a slab in our DFT code, 5 runs (24 to 74 atoms): 22 to 132 s each on 16 vCPUs (AMD EPYC)."]}